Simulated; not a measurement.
{"formula": "Cs2RaBr4", "space_group": "I-42d", "property": "effective masses", "method": {"name": "r²SCAN+rVV10 without spin–orbit coupling or phonons, as the bare bands' conductivity masses, averaged over each edge's carriers at 300 K", "program": "The DFT code and BoltzTraP2 26.3.1"}, "notes": ["A carrier's mass is the harmonic mean over directions.", "The distance to the next band is the least at one k-point, among the states within 0.1 eV of the edge.", "Spin–orbit coupling on its heavy atoms can change the masses markedly.", "Spin–orbit coupling splits a degenerate valence top, and can make the holes' density-of-states mass lighter.", "Coordinates of k are in the reciprocal axes of the conventional cell.", "The remaining notes are on the crystal's structure and ground state.", "Nearly all the compounds of Ra from which the hull is built are copies of like elements' compounds, so a missing competing phase is likelier than usual.", "The gap of a halide in r²SCAN+rVV10 is typically 25 to 35% too narrow, by our tests."], "caution": "Some of these results are doubtful; see the notes after them.", "structure": {"cell": {"a": 10.261, "c": 10.461}, "sites": [["Cs", "8d", 0.3873, 0.25, 0.125], ["Ra", "4a", 0, 0, 0], ["Br", "16e", 0.0724, 0.1802, 0.286]], "relaxed_in": "r²SCAN+rVV10", "starting_structure": "a guess, made by putting other elements into another crystal's structure, with its cell estimated from like compounds, by learned potentials and a fit to DFT's volumes"}, "values": {"electron_mass_mₑ": 0.33, "electron_masses_by_direction_mₑ": {"in the ab plane": 0.34, "along c": 0.31}, "electron_density_of_states_mass_mₑ": 0.32, "effective_density_of_conduction_states_at_300_K_per_cm3": 4.6e+18, "conduction_bottom_at": "Γ", "distance_to_the_next_conduction_band_eV": 0.7, "hole_mass_mₑ": 3.9, "hole_masses_by_direction_mₑ": {"in the ab plane": 11, "along c": 1.7}, "hole_density_of_states_mass_mₑ": 7.8, "effective_density_of_valence_states_at_300_K_per_cm3": 5.4e+20, "valence_top_at": "zone-boundary point k = (0, 0, 1)", "distance_to_the_next_valence_band_eV": 0.0}, "ground_state": {"method": "r²SCAN+rVV10", "program": "dft", "energy_above_hull_meV_per_atom": 16, "magnetic_order": "none"}, "notes_on_the_results": {"notes": ["Two bands meet at the valence top, to within 5 meV.", "With spin–orbit coupling the valence top is at Γ, so the holes' masses may differ from these."], "on_the_method": {"known_error": "We have no test on bands as narrow as its holes', whose masses depend strongly on the functional, and whose real carriers often hop as small polarons, while in our tests the electrons' masses of 12 semiconductors were 8% off HSE06's."}}, "run_times": {"this_property": ["r²SCAN+rVV10 single point with band energies, 6 runs (14 atoms, 3×3×3 k-mesh): from 20 s (bands at 17 k-points) to 3.1 min (bands at 320 k-points) on 16 vCPUs, summing to 8.9 min.", "BoltzTraP2, band interpolation and Boltzmann transport (14 atoms, 11 bands, 297 irreducible k-points): 9 s on 4 vCPUs (AMD EPYC).", "Together these used 2.4 vCPU-hours."]}}